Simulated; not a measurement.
{"material": "Fd-3m ScNi₂(100) on I4/mmm Ca₄P₂O(001)", "family": "metals on semiconductors and insulators", "design": {"substrate": "Ca4P2O", "film": "ScNi2", "fit": 1}, "method": "One abrupt interface between two stoichiometric slabs in vacuum, at 0 K, with the film strained to the substrate. Indices are on the axes of each space group's standard setting. Each crystal was relaxed beforehand in r²SCAN+rVV10 in VASP. The learned potential PET-MAD ranked its faces and endings, and with D3 chose the arrangement, and but for magnetic metals and some other magnets set the film's thinning and inner displacements and each slab's far face, which DFT holds as they are. r²SCAN+rVV10 in our DFT code (PAW, 480 eV, dipole correction) relaxed up to 6 Å on each side of the interface, and the same atoms of each slab alone, for up to three pairs of endings. The values are those of the pair with the highest work of separation less the cost of its two cuts, which is the potential's less what the bare slabs gain in DFT. Band edges are those of the unstrained bulk crystals in HSE06, plus any spin–orbit shift from r²SCAN in VASP, lined up by the atoms' potentials in each slab's middle, and followed to the interface along any field there.", "check_against_measurements": {"summary": "The barriers were compared with published measurements on 249 pairs, whatever face was measured and with a pair's two barriers related by its measured gap, and were 0.45 eV off for electrons and 0.53 for holes (root mean square), with the largest misses on wide gaps. Their differences between two substrates under one metal beat predicting none, though for electrons only narrowly without the gaps of over 5 eV, but those between two metals on one substrate didn't: they were 0.44 eV off against 0.38, though 70% of those measured at 0.2 eV or more had the right sign. The works were compared with those of 62 pairs, mostly from liquid drops on ceramics or glass and then raised by 28% (the median by which the solid metals' calculated surface energies exceed their liquids' measured surface tensions), and were 0.76 J/m² too high on average, most of all on nitrides, SiC and diamond, and their differences were worse than predicting none (1.04 against 0.54 J/m²). The dipole is unchecked. Where two metals' barriers were calculated to differ by 0.65 eV or more, the measured difference was typically a third of that, so a ranking of metals is the calculation's, and may not hold in real contacts. The 25 electron barriers that were calculated at 0.6 eV or less, with 1.5 eV or more for holes, were 0.5 eV too low on average. About a fifth of the library was added after this comparison: most of its magnets, ordered alloys and semimetals, every crystal of over 24 atoms, and those with Pr, Nd or a noble gas. Eleven electron barriers with those metals, seven of them Cr's, were then 0.77 eV off, or 0.43 without Cr on BN, which was 2.2 eV too low. Three more were stopped unfinished.", "properties": {"electron barrier": {"bar": "missed, with an error in a change of substrate of 0.63 eV, against a bar of 0.40 and 1.31 for predicting no change", "least_change_taken_as_resolved": "0.65 eV"}, "hole barrier": {"bar": "missed, with an error in a change of substrate of 0.80 eV, against a bar of 0.40 and 1.71 for predicting no change", "least_change_taken_as_resolved": "0.8 eV"}}, "failed": {"a barrier's change between two metals on one substrate": "an error of 0.44 eV, against a bar of 0.40 and 0.38 for predicting no change", "work of separation": "an error in a change of 1.04 J/m², against a bar of 0.45 and 0.54 for predicting no change"}}, "known_limit": "Against measurements of liquid metals on crystals with a gap, this method's works of separation did worse than predicting no change. They are those of ideal, clean faces, and can be many times the measured ones, above all on diamond, SiC and nitrides. Our DFT code often warns that a k-mesh, which is shifted off Γ, lacks the crystal's symmetry. For 107 bulk crystals with that warning, the HSE06 gaps were within 0.1 eV of VASP's. Its effect on the slabs is untested.", "warnings": ["Nothing tests how far the two crystals would react in time, or whether this interface could be grown. Other faces, endings or oxygen contents can give very different values."], "caution": "Some of these results are doubtful; see the notes after them.", "substrate": {"formula": "Ca4P2O", "space_group": "I4/mmm", "lattice_lengths_A": [4.483, 4.483, 15.008], "face": "(001)", "cells_in_the_ending": 1, "outer_planes_before_relaxing": "Ca, P at 0.6 Å, Ca₂O at 2.6 Å", "on_the_relaxed_bare_face": "each element's outermost atom lies at a depth of 0.0 Å for Ca, 0.4 Å for P and 2.5 Å for O", "hse06_gap_eV": 2.04, "r2scan_rvv10_gap_without_spin_orbit_coupling_eV": 1.58, "spin_orbit_coupling_included": false, "bare_ionisation_energy_eV": 3.95, "bare_electron_affinity_eV": 1.91}, "film": {"formula": "ScNi2", "space_group": "Fd-3m", "lattice_lengths_A": [6.838, 6.838, 6.838], "face": "(100)", "cells_in_the_ending": 1, "outer_planes_before_relaxing": "Ni, Sc at 0.9 Å, Ni₂ at 1.7 Å, Sc at 2.6 Å (the cut goes through a plane of Ni₂, and leaves it partly filled, with Ni)", "on_the_relaxed_bare_face": "each element's outermost atom lies at a depth of 0.0 Å for Ni and 0.5 Å for Sc", "note": "The lattice lengths are the unstrained crystal's, and the bare levels the strained film's.", "bare_work_function_eV": 3.88}, "fit": "4 cells of ScNi₂(100) on 5 of Ca₄P₂O(001), with [01-1] along [2-10], in 100.5 Å² and 189 atoms; the film is strained by +3.7% and +3.7% in the plane and −3.7% along its normal", "values": {"electron_barrier_eV": 0.65, "hole_barrier_eV": 1.39, "work_of_separation_J_per_m2": 1.89, "shortest_distance_across_A": 2.18, "interface_dipole_eV": 1.32}, "standard_errors": {"work_of_separation_J_per_m2": 0.1, "electron_barrier_eV": 0.11, "hole_barrier_eV": 0.11, "interface_dipole_eV": 0.31, "shortest_distance_across_A": 0.03}, "definitions": {"electron_barrier_eV": "The substrate's conduction edge less the Fermi level.", "hole_barrier_eV": "The Fermi level less the substrate's valence edge.", "work_of_separation_J_per_m2": "The energy to part the interface into two relaxed slabs, with the film still strained.", "shortest_distance_across_A": "The shortest distance between an atom of the substrate and one of the film.", "interface_dipole_eV": "How far joining raises the film's levels against the substrate's, from where a common vacuum level puts them.", "standard_errors": "Rough allowances for tied endings, a field in a slab, charge in r²SCAN's bands or a semimetal's gap on the k-mesh. They aren't statistical, and leave out the method's own error."}, "search": ["the learned potential PET-MAD, with D3's dispersion, relaxed 30 placings of 3 pairs of endings, and has a work of separation of 2.12 J/m² for this one", "Ca₄P₂O ends, before relaxing and in one cell of its face, in Ca, P at 0.6 Å, Ca₂O at 2.6 Å", "ScNi₂ ends, before relaxing and in one cell of its face, in Ni, Sc at 0.9 Å, Ni₂ at 1.7 Å, Sc at 2.6 Å (the cut goes through a plane of Ni₂, and leaves it partly filled, with Ni)"], "other_endings": ["in the same DFT with ScNi₂ ending in Ni₂, Sc at 0.9 Å, Ni₂ at 1.7 Å, Sc at 2.6 Å, which ranks 0.02 J/m² behind: electron barrier 0.43 eV, hole barrier 1.60 eV, dipole +1.95 eV and work of separation 1.68 J/m², with a bare work function of 4.29 eV for ScNi₂ and Ni–P nearest across (its joined cell's furthest atom, of Ca, moved 0.81 Å)", "in the same DFT with ScNi₂ ending in Sc, Ni₂ at 0.9 Å, Sc at 1.7 Å, Ni₂ at 2.6 Å, which ranks 0.16 J/m² behind: electron barrier 0.41 eV, hole barrier 1.63 eV, dipole +0.97 eV and work of separation 1.54 J/m², with a bare work function of 3.29 eV for ScNi₂ and Ni–P nearest across (its joined cell's furthest atom, of Sc, moved 1.72 Å; less sure, for a rearranged joined cell)", "another pair of endings ties with the first, in this ranking or in the potential's alone, so its values could have come first"], "bonding": "shortest distance across 2.18 Å (Ni–P, the film's atom first); contacts within 1.17 times their covalent radii and 0.7 Å of both atoms' shortest: Ni–P 4.0 per nm² at 2.18–2.38 Å, Sc–P 3.0 per nm² at 2.54–2.83 Å, Ni–Ca 10.0 per nm² at 2.62–3.21 Å, Sc–Ca 5.0 per nm² at 3.13–3.63 Å", "structure": {"cell_A": [[4.483, 8.966, 0.0], [-8.966, 4.483, 0.0], [0.0, 0.0, 46.08]], "symbols": "Ca P Ca Ca O P Ca Ca P Ca Ca O P Ca Ca P Ca Ca O P Ca Ca P Ca Ca O P Ca Ca P Ca Ca O P Ca Ca P Ca Ca O P Ca Ca P Ca Ca O P Ca Ca P Ca Ca O P Ca Ca P Ca Ca O P Ca Ca P Ca Ca O P Ca Ca P Ca Ca O P Ca Ca P Ca Ca O P Ca Ca P Ca Ca O P Ca Ca P Ca Ca O P Ca Ca P Ca Ca O P Ca Ni Sc Ni Ni Sc Ni Ni Sc Ni Ni Sc Ni Ni Sc Ni Ni Sc Ni Ni Sc Ni Ni Sc Ni Ni Sc Ni Ni Sc Ni Ni Sc Ni Ni Sc Ni Ni Sc Ni Ni Sc Ni Ni Sc Ni Ni Sc Ni Ni Sc Ni Ni Sc Ni Ni Sc Ni Ni Sc Ni Ni Sc Ni Ni Sc Ni Ni Sc Ni Ni Sc Ni Ni Sc Ni Ni Sc Ni Ni Sc Ni Ni Sc Ni", "substrate_atoms": 105, "positions_from_the_learned_potential_A": [[-4.48, 4.49, 6.84], [-2.25, 6.72, 7.29], [-2.24, 4.48, 9.35], [-4.49, 6.72, 9.35], [-4.48, 4.48, 9.31], [-2.24, 6.72, 11.41], [-0.0, 8.97, 11.97], [-2.24, 6.72, 14.27], [-4.48, 4.48, 14.83], [-4.48, 6.72, 16.87], [-2.24, 4.48, 16.87], [-2.24, 6.72, 16.87], [-4.48, 4.48, 18.91], [-2.24, 6.72, 19.47], [-4.48, 4.48, 21.78], [-2.24, 6.72, 22.34], [-2.21, 4.46, 24.3], [-4.49, 6.67, 24.18], [-4.49, 4.46, 24.46], [-2.17, 6.69, 26.16], [-0.87, 8.95, 27.42], [-4.48, 8.97, 6.84], [-2.25, 11.21, 7.29], [-2.24, 8.96, 9.35], [-4.49, 11.21, 9.35], [-4.48, 8.96, 9.31], [-2.24, 11.21, 11.41], [-4.48, 4.48, 11.97], [-2.24, 11.21, 14.27], [-4.48, 8.97, 14.83], [-4.48, 11.21, 16.87], [-2.24, 8.97, 16.87], [-2.24, 11.21, 16.87], [-4.48, 8.97, 18.91], [-2.24, 11.21, 19.47], [-4.48, 8.97, 21.78], [-2.24, 11.21, 22.34], [-2.23, 8.98, 24.2], [-4.53, 11.22, 24.37], [-4.47, 8.91, 24.29], [-2.6, 11.07, 26.48], [-4.15, 4.71, 26.96], [0.0, 0.01, 6.84], [-6.73, 6.72, 7.29], [-6.73, 4.48, 9.35], [-0.0, 2.24, 9.35], [4.48, 8.96, 9.31], [-6.72, 6.72, 11.41], [-4.48, 8.97, 11.97], [-6.72, 6.72, 14.27], [0.0, 0.0, 14.83], [0.0, 2.24, 16.87], [-6.72, 4.48, 16.87], [-6.72, 6.72, 16.87], [0.0, 0.0, 18.91], [-6.72, 6.72, 19.47], [-8.97, 4.48, 21.78], [-6.72, 6.72, 22.34], [-6.75, 4.46, 24.56], [0.0, 2.24, 24.4], [-0.02, 0.03, 24.41], [-6.64, 6.82, 26.49], [-4.28, 8.54, 26.68], [0.0, 4.49, 6.84], [2.24, 6.72, 7.29], [2.24, 4.48, 9.35], [-0.0, 6.72, 9.35], [-0.0, 4.48, 9.31], [2.24, 6.72, 11.41], [4.48, 8.97, 11.97], [2.24, 6.72, 14.27], [0.0, 4.48, 14.83], [0.0, 6.72, 16.87], [-6.72, 8.97, 16.87], [2.24, 6.72, 16.87], [0.0, 4.48, 18.91], [2.24, 6.72, 19.47], [0.0, 4.48, 21.78], [2.24, 6.72, 22.34], [-6.71, 8.97, 24.31], [0.05, 6.77, 24.34], [0.03, 4.49, 24.37], [2.28, 6.71, 26.31], [-0.2, 0.12, 27.21], [0.0, 8.97, 6.84], [-2.25, 2.24, 7.29], [2.24, 8.96, 9.35], [-0.0, 11.21, 9.35], [-0.0, 8.96, 9.31], [-2.24, 2.24, 11.41], [-0.0, 4.48, 11.97], [-2.24, 2.24, 14.27], [0.0, 8.97, 14.83], [-4.48, 2.24, 16.87], [2.24, 8.97, 16.87], [-2.24, 2.24, 16.87], [0.0, 8.97, 18.91], [-2.24, 2.24, 19.47], [0.0, 8.97, 21.78], [-2.24, 2.24, 22.34], [2.21, 9.01, 24.45], [-0.03, 11.19, 24.55], [-0.01, 9.0, 24.16], [-2.21, 2.38, 26.56], [0.17, 4.63, 26.91], [-4.69, 8.82, 39.24], [-2.85, 6.9, 38.79], [-2.8, 4.11, 37.99], [-5.12, 5.26, 37.99], [-5.13, 7.94, 37.11], [-3.4, 5.81, 36.4], [-2.28, 8.06, 36.39], [-6.23, 5.75, 35.55], [-3.95, 7.47, 34.72], [-1.74, 6.36, 34.72], [-3.96, 4.68, 33.91], [-4.49, 9.15, 33.1], [-5.65, 6.94, 33.1], [-2.81, 6.9, 32.26], [-2.89, 4.14, 31.48], [-5.13, 5.29, 31.46], [-4.95, 8.03, 30.57], [-3.43, 5.85, 29.87], [-2.36, 8.07, 29.81], [-6.43, 5.86, 28.99], [-1.87, 6.32, 28.29], [-6.93, 4.34, 39.24], [-0.61, 11.38, 38.79], [-0.56, 8.59, 37.99], [-2.88, 9.75, 37.99], [-2.89, 12.42, 37.11], [-1.16, 10.29, 36.4], [-4.52, 3.57, 36.39], [-3.99, 10.23, 35.55], [-1.71, 11.95, 34.72], [0.51, 10.85, 34.72], [-1.72, 9.16, 33.91], [-6.77, 4.71, 33.12], [-3.39, 11.4, 33.12], [-0.53, 11.39, 32.27], [-0.62, 8.58, 31.4], [-2.82, 9.77, 31.43], [-2.76, 12.58, 30.73], [-1.09, 10.39, 29.87], [-4.57, 3.65, 29.83], [-3.94, 10.53, 29.0], [-3.76, 2.07, 28.21], [-0.21, 6.58, 39.24], [1.63, 4.66, 38.79], [-7.29, 6.35, 37.99], [-0.64, 3.02, 37.99], [-0.65, 5.7, 37.11], [1.08, 3.57, 36.4], [2.21, 5.81, 36.39], [-1.75, 3.51, 35.55], [0.53, 5.23, 34.72], [-6.22, 8.61, 34.72], [0.52, 2.44, 33.91], [-0.05, 6.9, 33.06], [-1.18, 4.66, 33.1], [1.64, 4.64, 32.28], [-7.36, 6.41, 31.47], [-0.69, 2.98, 31.46], [-0.53, 5.87, 30.55], [0.9, 3.59, 29.85], [2.33, 5.51, 29.93], [-1.84, 3.5, 29.1], [-6.37, 8.32, 28.28], [-2.45, 2.1, 39.24], [3.87, 9.14, 38.79], [-5.05, 10.83, 37.99], [1.6, 7.51, 37.99], [1.59, 10.18, 37.11], [3.33, 8.05, 36.4], [-0.04, 1.33, 36.39], [0.49, 7.99, 35.55], [2.77, 9.71, 34.72], [-3.98, 13.09, 34.72], [2.76, 6.92, 33.91], [-2.32, 2.43, 33.08], [1.08, 9.13, 33.06], [3.85, 9.2, 32.32], [-5.03, 10.82, 31.5], [1.67, 7.4, 31.42], [1.52, 10.03, 30.51], [3.53, 8.05, 29.94], [-0.08, 1.23, 29.95], [1.58, 7.33, 28.67], [-1.7, 11.99, 28.23]], "relaxed_positions_A": [[-4.48, 4.49, 6.84], [-2.25, 6.72, 7.29], [-2.24, 4.48, 9.35], [-4.49, 6.72, 9.35], [-4.48, 4.48, 9.31], [-2.24, 6.72, 11.41], [0.0, 8.97, 11.97], [-2.24, 6.72, 14.27], [-4.48, 4.48, 14.83], [-4.48, 6.72, 16.87], [-2.24, 4.48, 16.87], [-2.24, 6.72, 16.87], [-4.48, 4.48, 18.91], [-2.24, 6.72, 19.47], [-4.48, 4.48, 21.78], [-2.24, 6.72, 22.34], [-2.22, 4.47, 24.32], [-4.48, 6.67, 24.18], [-4.5, 4.46, 24.43], [-2.19, 6.73, 26.16], [-0.93, 8.95, 27.49], [-4.48, 8.97, 6.84], [-2.25, 11.21, 7.29], [-2.24, 8.96, 9.35], [-4.49, 11.21, 9.35], [-4.48, 8.96, 9.31], [-2.24, 11.21, 11.41], [-4.48, 4.48, 11.97], [-2.24, 11.21, 14.27], [-4.48, 8.97, 14.83], [-4.48, 11.21, 16.87], [-2.24, 8.97, 16.87], [-2.24, 11.21, 16.87], [-4.48, 8.97, 18.91], [-2.24, 11.21, 19.47], [-4.48, 8.97, 21.78], [-2.24, 11.21, 22.34], [-2.22, 8.98, 24.21], [-4.54, 11.22, 24.34], [-4.47, 8.92, 24.26], [-2.6, 11.07, 26.46], [-4.17, 4.75, 26.99], [0.0, 0.01, 6.84], [-6.73, 6.72, 7.29], [-6.73, 4.48, 9.35], [-0.0, 2.24, 9.35], [4.48, 8.96, 9.31], [-6.72, 6.72, 11.41], [-4.48, 8.97, 11.97], [-6.72, 6.72, 14.27], [0.0, 0.0, 14.83], [0.0, 2.24, 16.87], [-6.72, 4.48, 16.87], [-6.72, 6.72, 16.87], [0.0, 0.0, 18.91], [-6.72, 6.72, 19.47], [-8.97, 4.48, 21.78], [-6.72, 6.72, 22.34], [-6.75, 4.45, 24.54], [-0.0, 2.24, 24.4], [-0.02, 0.03, 24.36], [-6.63, 6.8, 26.49], [-4.33, 8.61, 26.66], [0.0, 4.49, 6.84], [2.24, 6.72, 7.29], [2.24, 4.48, 9.35], [-0.0, 6.72, 9.35], [-0.0, 4.48, 9.31], [2.24, 6.72, 11.41], [4.48, 8.97, 11.97], [2.24, 6.72, 14.27], [0.0, 4.48, 14.83], [0.0, 6.72, 16.87], [-6.72, 8.97, 16.87], [2.24, 6.72, 16.87], [0.0, 4.48, 18.91], [2.24, 6.72, 19.47], [0.0, 4.48, 21.78], [2.24, 6.72, 22.34], [-6.71, 8.96, 24.3], [0.04, 6.77, 24.35], [0.02, 4.49, 24.37], [2.29, 6.68, 26.31], [-0.18, 0.07, 27.23], [0.0, 8.97, 6.84], [-2.25, 2.24, 7.29], [2.24, 8.96, 9.35], [-0.0, 11.21, 9.35], [-0.0, 8.96, 9.31], [-2.24, 2.24, 11.41], [0.0, 4.48, 11.97], [-2.24, 2.24, 14.27], [0.0, 8.97, 14.83], [-4.48, 2.24, 16.87], [2.24, 8.97, 16.87], [-2.24, 2.24, 16.87], [0.0, 8.97, 18.91], [-2.24, 2.24, 19.47], [0.0, 8.97, 21.78], [-2.24, 2.24, 22.34], [2.21, 9.0, 24.46], [-0.02, 11.19, 24.54], [0.0, 9.0, 24.13], [-2.22, 2.38, 26.58], [0.18, 4.62, 26.94], [-4.69, 8.82, 39.27], [-2.85, 6.9, 38.82], [-2.8, 4.1, 38.02], [-5.12, 5.26, 38.02], [-5.13, 7.94, 37.14], [-3.4, 5.81, 36.43], [-2.27, 8.06, 36.42], [-6.23, 5.75, 35.58], [-3.95, 7.47, 34.74], [-1.73, 6.36, 34.75], [-3.96, 4.68, 33.94], [-4.49, 9.14, 33.13], [-5.65, 6.93, 33.14], [-2.79, 6.9, 32.32], [-2.91, 4.14, 31.52], [-5.13, 5.32, 31.46], [-4.96, 8.03, 30.63], [-3.41, 5.83, 29.92], [-2.37, 8.04, 29.86], [-6.49, 5.89, 29.03], [-1.87, 6.29, 28.3], [-6.93, 4.34, 39.27], [-0.61, 11.38, 38.82], [-0.56, 8.59, 38.02], [-2.88, 9.75, 38.02], [-2.89, 12.42, 37.14], [-1.15, 10.29, 36.43], [-4.52, 3.57, 36.42], [-3.99, 10.23, 35.58], [-1.71, 11.95, 34.74], [0.51, 10.85, 34.75], [-1.72, 9.16, 33.94], [-6.75, 4.71, 33.16], [-3.38, 11.39, 33.16], [-0.5, 11.37, 32.3], [-0.6, 8.57, 31.4], [-2.8, 9.76, 31.46], [-2.74, 12.58, 30.8], [-1.07, 10.41, 29.91], [-4.6, 3.67, 29.85], [-3.88, 10.51, 29.1], [-3.77, 2.07, 28.23], [-0.2, 6.58, 39.27], [1.64, 4.66, 38.82], [-7.28, 6.35, 38.02], [-0.63, 3.02, 38.02], [-0.65, 5.7, 37.14], [1.09, 3.57, 36.43], [2.21, 5.81, 36.42], [-1.74, 3.51, 35.58], [0.53, 5.23, 34.74], [-6.22, 8.6, 34.75], [0.52, 2.43, 33.94], [-0.04, 6.91, 33.09], [-1.17, 4.67, 33.12], [1.64, 4.65, 32.31], [-7.37, 6.42, 31.51], [-0.7, 2.98, 31.47], [-0.52, 5.89, 30.59], [0.92, 3.62, 29.9], [2.38, 5.51, 29.94], [-1.9, 3.53, 29.15], [-6.34, 8.3, 28.31], [-2.45, 2.1, 39.27], [3.88, 9.14, 38.82], [-5.04, 10.83, 38.02], [1.61, 7.51, 38.02], [1.6, 10.18, 37.14], [3.33, 8.05, 36.43], [-0.03, 1.33, 36.42], [0.5, 7.99, 35.58], [2.78, 9.71, 34.74], [-3.98, 13.09, 34.75], [2.76, 6.92, 33.94], [-2.3, 2.43, 33.1], [1.09, 9.13, 33.1], [3.85, 9.19, 32.35], [-5.01, 10.82, 31.52], [1.7, 7.4, 31.46], [1.53, 10.0, 30.53], [3.56, 8.06, 29.95], [-0.08, 1.24, 29.96], [1.62, 7.31, 28.68], [-1.71, 11.96, 28.23]], "largest_force_eV_per_A": 0.03}, "notes_on_the_results": {"warnings": ["The joined cell has rearranged, moving an atom of Ni in ScNi₂ by 2.5 Å, and another search could end elsewhere.", "The crystals have begun to react or mix, and the values include that. These atoms have lost at least half of their shortest bonds to their own crystal, and are bonded to the other: 1 Ca of Ca₄P₂O (from O to Ni) and 1 Sc of ScNi₂ (from Ni to P).", "Alone, the slab of ScNi₂ has rearranged, moving an atom of Ni by 2.4 Å, much as in the joined cell. Its bare levels are that slab's, and the work is measured against it."]}, "run_times": ["structure search with the learned potential PET-MAD and D3 (189 atoms): 435 s on 16 vCPUs (AMD EPYC).", "r²SCAN+rVV10 potentials and edges of a bulk crystal in our DFT code (7 atoms): 5 s on 16 vCPUs (AMD EPYC).", "HSE06 band edges of a bulk crystal in our DFT code (7 atoms): 6 s on 16 vCPUs (AMD EPYC).", "r²SCAN+rVV10 relaxation of a slab in our DFT code, 7 runs (84 to 189 atoms): 68 to 1,263 s each on 16 vCPUs (Intel Xeon).", "r²SCAN+rVV10 single point of a slab in our DFT code, 3 runs (189 atoms): 322 to 549 s each on 60 vCPUs (AMD EPYC, Intel Xeon).", "r²SCAN+rVV10 single point of a slab in our DFT code, 4 runs (84 to 105 atoms): 129 to 295 s each on 16 vCPUs (Intel Xeon)."]}